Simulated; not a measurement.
{"property": "local vibrational modes of a defect", "host": "zinc-blende CdTe", "formula": "CdTe", "defect": "an interstitial H paired with an interstitial H", "symbol": "H_i–H_i", "charge": "0", "space_group_of_the_host": "F-43m", "series": ["Local modes of an interstitial H paired with another defect, in zinc-blende CdTe", "Local modes of H_i–H_i in zinc-blende CdTe, by charge", "Local modes of H_i–H_i(0) across hosts"], "method": "Every value is calculated by DFT, and not measured, in the plane-wave PAW program VASP 6.6.1, and is in the meta-GGA r²SCAN unless it's under another method's name. The cell has 64 sites, on the lattice of r²SCAN in our DFT code, with a shifted 2×2×2 k-mesh, a cutoff of 500 eV and the PAW files Cd_GW, H_GW and Te_GW. Each run began with a rough one in PBEsol. The form and spin that it starts from were the lowest at this charge in HSE06, in a search of many sites, shapes and spins in our DFT code, on an earlier build, in which this charge is stable for some Fermi levels. That leaves out states whose carrier spreads into the host's bands. Such a search misses a lower form in about 4% of cases. r²SCAN relaxed that start, and moved each light atom (H#2 and H#1) by ±0.02 Å along three axes. The other force constants began as the perfect supercell's in r²SCAN, with guessed springs for new bonds. Those that a local mode needs were then calculated, by further moves along it, until at least 95% of it lay along calculated moves. That analysis is by our own code. To compare methods, r²SCAN, the screened hybrid HSE06 and the GGAs PBEsol and RPBE were each set to relax the defect in a cell of 64 sites with one k-point, and to move it there along the highest of those modes, up to three (only the highest of a degenerate set), allowing for a small change in their shape. All keep that one lattice. Each method's own would change its values. A stretch's anharmonic levels solve Schrödinger's equation on r²SCAN's curve along that mode alone. That leaves out its coupling to bends, rotation and the neighbours' own motion, which matters most for H between two atoms or in a strong hydrogen bond. There is no dispersion term, spin–orbit coupling, temperature or zero-point expansion of the lattice.", "lab_check": "For modes of H, r²SCAN passed a check against 43 measured lines, mostly stretches, in Si, Ge, III–V and II–VI compounds and oxides. Taking the anharmonic fundamental where one is given, it was 3.3% off on average and 12% at worst, and its changes between defects in one host were 15% off, with the right sign in all 61 that were over 3%. Ten of those stretches have only a harmonic value, which was 5% too high on average. With the same anharmonic shifts, HSE06 was about 4% off (mostly too high), PBEsol 6% (mostly too low) and RPBE 3%. Over both H and heavier atoms, 45 isotope shifts were 4.6% off. Most of the measured lines were read in abstracts, reviews and tables, and no mode in a gap of the host's bands was among them.", "known_error": "No larger cell was tried in this host. In silicon, a cell of this size with this k-mesh mostly gave wavenumbers up to 3% lower than one of 216 sites, and another structure for H beside Pt or Ag. Harder PAW files at 950 eV changed 115 defects' modes by 0.5% on average and 7% at most. Moving every atom changed three defects' by at most 0.2%. A mode near a band's edge can count as local in one cell and not in another, and one can be missed if it's weakly localised, above all in a gap, or if it lies mostly on a displaced neighbour. Under 1,000 cm⁻¹ HSE06's values, which come from its forces, are now and then rough. ", "definitions": "A local mode here lies outside the perfect crystal's phonon bands (over 1% above their top, or in a gap and 2.5% clear of them), and has at least 30% of its kinetic energy on the light atoms and their neighbours. The defect's other atoms may have modes of their own, which are given apart, and only where they were calculated and lie over 2% above the bands. The point group is that of the atoms within about 3 Å of the defect, to 0.05 Å. Modes that it makes degenerate are given as one, at their mean, since the cell's shape and its k-points can split them, and can lower the point group too. Wavenumbers are harmonic unless they're called anharmonic, and are for each element's commonest isotope. Whether a mode shows in infrared absorption or Raman scattering isn't calculated. A light atom's force constants and own wavenumbers are with every other atom held, along its three principal axes, and aren't lines of a spectrum. Its quartiles are those of the wavenumbers among which its kinetic energy along that axis is shared once all atoms move. Inside the host's bands these are rough, since they rest mostly on the perfect crystal's force constants, and are no sharp lines. A small v is a vacancy.", "structure_in_r²SCAN": {"shape": "One H lies between the sites, with 1 H at 0.75 Å, 4 Cd at 2.68 to 3.12 Å and 1 Te at 2.90 Å. One H lies between the sites, with 1 H at 0.75 Å, 4 Cd at 2.68 to 3.13 Å and 1 Te at 2.90 Å. Those two atoms are 0.75 Å apart.", "point_group": "D2d", "atoms_Å": {"H#1": "0.000 0.000 0.000", "H#2": "0.030 0.747 -0.004"}, "largest_force_left_eV/Å": 0.009}, "electrons_in_r²SCAN": {"net_spin_μB": 0, "least_gap_within_one_spin_at_the_k_point_eV": 2.1, "energies_of_other_net_spins_above_it_unrelaxed_with_64_sites_and_one_k_point_eV": {"2 μB": 2.02}}, "top_of_the_host's_phonon_bands_in_r²SCAN": "158 cm⁻¹, from the force constants of a perfect cell of 216 sites. Those lack the long-range field of the longest longitudinal optical waves, which may lie higher, or in a gap. Without that field a gap among the optical bands can also close, and a mode in it then isn't listed.", "local_modes": [{"r²SCAN_wavenumber_cm⁻¹": 4247, "degeneracy": 1, "lies": "2583% above the host's phonon bands", "motion": "It mainly stretches H#1–H#2.", "shares_of_its_kinetic_energy": {"H#1": 0.5, "H#2": 0.5}, "moves_for_a_longest_of_1": {"H#1": "-0.04 -1.00 0.01", "H#2": "0.04 1.00 -0.01"}, "changes_of_bonds_with_those_moves": {"H#1–H#2": 2.0}, "direction_of_H#2's_move": "2° from a ⟨100⟩ direction", "isotopes_in_r²SCAN": [{"change": "D in place of H at H#2 and H#1", "wavenumber_cm⁻¹": 3004, "shift_cm⁻¹": -1242.6, "ratio_of_H's_to_D's": 1.414}], "anharmonic_in_r²SCAN": {"fundamental_cm⁻¹": 3994, "change_from_the_harmonic_%": -6.0, "first_overtone_cm⁻¹": 7720, "fundamental_with_D_cm⁻¹": 2880, "ratio_of_H's_to_D's": 1.387, "change_in_H#2–H#1_in_Å_and_energy_in_eV": ["-0.320 4.158", "-0.160 0.626", "0.000 0.000", "0.160 0.308", "0.320 0.915", "0.479 1.557", "0.639 2.132"]}, "by_method_with_64_sites_and_one_k_point_cm⁻¹": {"r²SCAN": 4266, "HSE06": 4258, "PBEsol": 3978, "RPBE": 4213}, "methods'_range_as_%_of_their_mean": 6.9}, {"r²SCAN_wavenumber_cm⁻¹": 480, "degeneracy": 2, "split_in_this_cell_into_cm⁻¹": [482, 479], "lies": "203% above the host's phonon bands", "motion": "The H₂ molecule mainly rattles as a whole.", "shares_of_its_kinetic_energy": {"H#1": 0.5, "H#2": 0.49}, "isotopes_in_r²SCAN": [{"change": "D in place of H at H#2 and H#1", "wavenumber_cm⁻¹": 341, "shift_cm⁻¹": -139.5, "ratio_of_H's_to_D's": 1.41}], "by_method_with_64_sites_and_one_k_point_cm⁻¹": {"r²SCAN": 491, "PBEsol": 452, "RPBE": 476}, "methods'_range_as_%_of_their_mean": 9.8}, {"r²SCAN_wavenumber_cm⁻¹": 438, "degeneracy": 1, "lies": "177% above the host's phonon bands", "motion": "The H₂ molecule mainly rattles as a whole.", "shares_of_its_kinetic_energy": {"H#1": 0.5, "H#2": 0.5}, "moves_for_a_longest_of_1": {"H#1": "-0.05 1.00 0.00", "H#2": "-0.06 1.00 -0.02"}, "direction_of_H#2's_move": "3° from a ⟨100⟩ direction", "isotopes_in_r²SCAN": [{"change": "D in place of H at H#2 and H#1", "wavenumber_cm⁻¹": 311, "shift_cm⁻¹": -126.9, "ratio_of_H's_to_D's": 1.407}], "by_method_with_64_sites_and_one_k_point_cm⁻¹": {"r²SCAN": 439, "HSE06": 429, "PBEsol": 404, "RPBE": 424}, "methods'_range_as_%_of_their_mean": 8.2}, {"r²SCAN_wavenumber_cm⁻¹": 180, "degeneracy": "unclear, as this cell splits it from a partner, or mixes it with another mode, or its partner was missed", "lies": "14% above the host's phonon bands", "motion": "The H₂ molecule turns, and its turning is far from harmonic.", "shares_of_its_kinetic_energy": {"H#1": 0.69, "H#2": 0.21}, "moves_for_a_longest_of_1": {"H#1": "0.75 -0.02 0.67", "H#2": "-0.48 0.03 -0.26"}, "direction_of_H#1's_move": "3° from a ⟨110⟩ direction", "isotopes_in_r²SCAN": [{"change": "D in place of H at H#2 and H#1", "no_value": "It then mixes with other modes, or no longer counts as local."}]}, {"r²SCAN_wavenumber_cm⁻¹": 169, "degeneracy": "unclear, as this cell splits it from a partner, or mixes it with another mode, or its partner was missed", "lies": "7% above the host's phonon bands", "motion": "The H₂ molecule turns, and its turning is far from harmonic.", "shares_of_its_kinetic_energy": {"H#2": 0.62, "H#1": 0.17}, "moves_for_a_longest_of_1": {"H#1": "0.25 -0.03 -0.46", "H#2": "-0.66 0.01 0.75"}, "direction_of_H#2's_move": "4° from a ⟨110⟩ direction", "isotopes_in_r²SCAN": [{"change": "D in place of H at H#2 and H#1", "no_value": "It then mixes with other modes, or no longer counts as local."}]}], "light_atoms_in_r²SCAN": [{"atom": "H#2", "neighbours_Å": {"H#1": 0.747}, "principal_axes": [{"axis": "-0.04 -1.00 0.00", "force_constant_eV/Å²": 33.8, "own_wavenumber_cm⁻¹": 3019}, {"axis": "0.70 -0.02 0.72", "force_constant_eV/Å²": 0.69, "own_wavenumber_cm⁻¹": 432}, {"axis": "0.72 -0.03 -0.70", "force_constant_eV/Å²": 0.25, "note": "It's nearly free or unstable this way, and far from harmonic."}], "harmonic_zero_point_energy_saved_by_D_meV": 51}, {"atom": "H#1", "neighbours_Å": {"H#2": 0.747}, "principal_axes": [{"axis": "0.04 1.00 -0.01", "force_constant_eV/Å²": 33.8, "own_wavenumber_cm⁻¹": 3019}, {"axis": "0.73 -0.03 -0.68", "force_constant_eV/Å²": 0.71, "own_wavenumber_cm⁻¹": 436}, {"axis": "-0.68 0.02 -0.73", "force_constant_eV/Å²": 0.27, "own_wavenumber_cm⁻¹": 269}], "harmonic_zero_point_energy_saved_by_D_meV": 52}], "bonds_by_method_with_64_sites_and_one_k_point_Å": {"H#1–H#2": {"r²SCAN": 0.747, "HSE06": 0.75, "PBEsol": 0.772, "RPBE": 0.749}}, "host_crystal": {"primitive_cell_Å": ["3.2787 -3.2787 0.0000", "-3.2787 0.0000 -3.2787", "3.2787 3.2787 0.0000"], "supercell_matrices": {"64 sites": [[-2, -4, -2], [-2, 0, 2], [-2, 0, -2]]}}, "run_times": ["r²SCAN relaxation, force constants and local modes, in VASP, in the small cell, on a 2×2×2 k-mesh (66 atoms): 3,910 s on 32 vCPUs (AMD EPYC).", "r²SCAN relaxation and displacements, in VASP, in the small cell (66 atoms): 882 s on 32 vCPUs (Intel Xeon).", "HSE06 relaxation and displacements, in VASP, in the small cell (66 atoms): 2,364 s on 32 vCPUs (AMD EPYC).", "PBEsol relaxation and displacements, in VASP, in the small cell (66 atoms): 377 s on 32 vCPUs (Intel Xeon).", "RPBE relaxation and displacements, in VASP, in the small cell (66 atoms): 369 s on 32 vCPUs (Intel Xeon).", "r²SCAN single point at another spin, in VASP, in the small cell (66 atoms): 157 s on 32 vCPUs (AMD EPYC)."]}